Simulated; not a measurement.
{"material": "Pm-3m CsCl(100) on I4mm Pb₂ZrTiO₆(110) [perovskite (100)]", "family": "junctions of semiconductors and insulators", "design": {"substrate": "Pb2ZrTiO6", "film": "CsCl", "fit": 1}, "method": "One abrupt interface between two stoichiometric slabs in vacuum, at 0 K, with the film strained to the substrate. Indices are on the axes of each space group's standard setting. Each crystal was relaxed beforehand in r²SCAN+rVV10 in VASP. The learned potential PET-MAD ranked its faces and endings, and with D3 chose the arrangement, and but for magnetic metals and some other magnets set the film's thinning and inner displacements and each slab's far face, which DFT holds as they are. r²SCAN+rVV10 in our DFT code (PAW, 480 eV, dipole correction) relaxed up to 6 Å on each side of the interface, and the same atoms of each slab alone, for up to three pairs of endings. The values are those of the pair with the highest work of separation less the cost of its two cuts, which is the potential's less what the bare slabs gain in DFT. Band edges are those of the unstrained bulk crystals in HSE06, plus any spin–orbit shift, lined up by the atoms' potentials in each slab's middle, and followed to the interface along any field there. The spin–orbit shifts of Pb₂ZrTiO₆ are HSE06's own, on that build. They're how far the whole zone's edges move, against the mean potential, when the coupling is turned on. The spin–orbit shifts of CsCl are from r²SCAN in VASP.", "check_against_measurements": {"summary": "The valence offsets were compared with published measurements on 103 pairs, whatever face was measured, and the conduction offsets on 40, many of them derived from measured gaps. They were 0.91 and 0.93 eV off (root mean square). Half of the valence offsets were within 0.38 eV, but 19 missed by over 1 eV, and the worst by 3.9 eV. Sorted afterwards, those with a face that is said to be made neutral by a partly filled plane, or with a warning of a field, did no better than predicting no change, and those with a gap of over 6 eV were about 1.2 eV off. The work and the dipole are unchecked. About a fifth of the library was added after this comparison: most of its magnets, ordered alloys and semimetals, every crystal of over 24 atoms, and those with Pr, Nd or a noble gas.", "properties": {"valence offset": {"bar": "missed, with a mean error in a change of 0.92 eV, against a bar of 0.35 and 1.76 for predicting no change", "least_change_taken_as_resolved": "0.95 eV"}, "conduction offset": {"bar": "missed, with a mean error in a change of 0.70 eV, against a bar of 0.35 and 1.42 for predicting no change", "least_change_taken_as_resolved": "0.95 eV"}}}, "known_limit": "Our DFT code often warns that a k-mesh, which is shifted off Γ, lacks the crystal's symmetry. For 107 bulk crystals with that warning, the HSE06 gaps were within 0.1 eV of VASP's. Its effect on the slabs is untested.", "warnings": ["Pb₂ZrTiO₆ is a small ordered cell, which stands for a crystal whose mixed atoms are usually disordered. Its gap and band edges may differ from a random one's by a few tenths of an eV.", "Nothing tests how far the two crystals would react in time, or whether this interface could be grown. Other faces, endings or oxygen contents can give very different values."], "caution": "Some of these results are doubtful; see the notes after them.", "substrate": {"formula": "Pb2ZrTiO6", "space_group": "I4mm", "lattice_lengths_A": [5.683, 5.683, 8.287], "face": "(110)", "cells_in_the_ending": 1, "outer_planes_before_relaxing": "ZrTiO₄, Pb₂O₂ at 2.0 Å", "on_the_relaxed_bare_face": "each element's outermost atom lies at a depth of 0.0 Å for O, 0.1 Å for Zr, 0.2 Å for Ti and 1.7 Å for Pb", "hse06_gap_eV": 3.11, "r2scan_rvv10_gap_without_spin_orbit_coupling_eV": 2.58, "spin_orbit_coupling_included": true, "bare_ionisation_energy_eV": 5.81, "bare_electron_affinity_eV": 2.7}, "film": {"formula": "CsCl", "space_group": "Pm-3m", "lattice_lengths_A": [4.092, 4.092, 4.092], "face": "(100)", "cells_in_the_ending": 2, "outer_planes_before_relaxing": "Cl, Cs₂ at 2.0 Å", "on_the_relaxed_bare_face": "each element's outermost atom lies at a depth of 0.0 Å for Cl and 1.6 Å for Cs", "note": "The lattice lengths are the unstrained crystal's, and the bare levels the strained film's.", "hse06_gap_eV": 6.59, "r2scan_rvv10_gap_without_spin_orbit_coupling_eV": 5.82, "spin_orbit_coupling_included": true, "bare_ionisation_energy_eV": 8.4, "bare_electron_affinity_eV": 1.81}, "fit": "2 cells of CsCl(100) on 1 of Pb₂ZrTiO₆(110), with [01-1] along [1-11], in 33.3 Å² and 70 atoms; the film is strained by +1.2% and −1.8% in the plane and +0.1% along its normal", "values": {"valence_offset_eV": -2.58, "conduction_offset_eV": 0.9, "work_of_separation_J_per_m2": 0.56, "shortest_distance_across_A": 2.62, "interface_dipole_eV": 0.01, "alignment": "straddling (type I), with the lower conduction edge in Pb₂ZrTiO₆ and the higher valence edge in Pb₂ZrTiO₆"}, "standard_errors": {}, "definitions": {"valence_offset_eV": "The film's valence edge less the substrate's.", "conduction_offset_eV": "The film's conduction edge less the substrate's.", "work_of_separation_J_per_m2": "The energy to part the interface into two relaxed slabs, with the film still strained.", "shortest_distance_across_A": "The shortest distance between an atom of the substrate and one of the film.", "interface_dipole_eV": "How far joining raises the film's levels against the substrate's, from where a common vacuum level puts them."}, "search": ["the learned potential PET-MAD, with D3's dispersion, relaxed 32 placings of 4 pairs of endings, and has a work of separation of 0.60 J/m² for this one", "Pb₂ZrTiO₆ ends, before relaxing and in one cell of its face, in ZrTiO₄, Pb₂O₂ at 2.0 Å", "CsCl(100) is made neutral by a partly filled outer plane, and ends, before relaxing and in 2 cells of its face, in Cl, Cs₂ at 2.0 Å", "Pb₂ZrTiO₆'s indices are on its ordered cell's axes, and its (110) is the (100) face of its parent perovskite"], "other_endings": ["in the same DFT with CsCl ending in Cs, Cl₂ at 2.0 Å, which ranks 0.08 J/m² behind: valence offset −0.97 eV, conduction offset +2.51 eV, dipole −2.06 eV and work of separation 0.43 J/m², with a bare ionisation energy of 4.72 eV for CsCl and Cs–O nearest across (its joined cell's furthest atom, of Cs, moved 0.66 Å)", "in the same DFT with Pb₂ZrTiO₆ ending in Pb₂O₂, ZrTiO₄ at 2.1 Å and CsCl ending in Cs, Cl₂ at 2.0 Å, which ranks 0.26 J/m² behind: valence offset +0.42 eV, conduction offset +3.90 eV, dipole −0.46 eV and work of separation 0.24 J/m², with a bare ionisation energy of 5.60 eV for Pb₂ZrTiO₆, a bare ionisation energy of 4.72 eV for CsCl and Cs–O nearest across (its joined cell's furthest atom, of Cs, moved 0.50 Å)"], "bonding": "shortest distance across 2.62 Å (Cl–Zr, the film's atom first); contacts within 1.17 times their covalent radii and 0.7 Å of both atoms' shortest: Cl–Zr 3.0 per nm² at 2.62 Å", "structure": {"cell_A": [[5.772, 0.0, 0.0], [-0.177, 5.769, 0.0], [0.0, 0.0, 53.76]], "symbols": "O Pb Pb O Zr Ti O O O O O Pb Pb O Zr Ti O O O O O Pb Pb O Zr Ti O O O O O Pb Pb O Zr Ti O O O O O Pb Pb O Zr Ti O O O O Cl Cs Cs Cl Cl Cs Cs Cl Cl Cs Cs Cl Cl Cs Cs Cl Cl Cs Cs Cl", "substrate_atoms": 50, "positions_from_the_learned_potential_A": [[4.8, 1.56, 6.74], [4.1, 3.86, 6.84], [1.29, 1.42, 6.77], [1.71, 3.7, 6.87], [4.5, 1.13, 8.73], [1.47, 4.09, 8.69], [3.43, 2.86, 8.79], [-0.03, 5.16, 8.63], [2.82, 5.53, 8.66], [0.63, 2.26, 8.83], [1.75, 3.92, 10.7], [1.43, 1.33, 10.85], [4.19, 4.09, 10.79], [4.72, 1.11, 10.82], [1.51, 4.14, 12.78], [4.49, 1.24, 12.78], [0.11, 5.5, 12.78], [3.18, 2.52, 12.78], [0.28, 2.45, 12.78], [3.16, 5.42, 12.78], [4.69, 1.05, 14.73], [4.25, 4.28, 14.79], [1.45, 1.39, 14.79], [1.72, 3.93, 14.85], [4.48, 1.25, 16.8], [1.52, 4.12, 16.8], [3.08, 2.61, 16.8], [0.2, 5.4, 16.8], [3.07, 5.33, 16.8], [0.36, 2.53, 16.8], [1.72, 3.93, 18.75], [1.45, 1.39, 18.81], [4.25, 4.28, 18.81], [4.69, 1.05, 18.87], [1.53, 4.11, 20.79], [4.45, 1.27, 20.81], [0.09, 5.45, 20.95], [3.18, 2.53, 20.73], [0.27, 2.43, 20.79], [3.14, 5.45, 20.76], [4.57, 1.12, 22.82], [4.41, 4.37, 22.94], [1.37, 1.26, 22.99], [1.77, 3.93, 22.84], [4.39, 1.33, 24.85], [1.56, 4.1, 24.61], [2.99, 2.67, 25.01], [0.2, 5.41, 24.63], [2.96, 5.41, 24.86], [0.26, 2.64, 24.77], [1.8, 3.92, 47.02], [1.88, 1.03, 45.32], [4.69, 3.92, 45.33], [1.79, 3.92, 43.16], [4.77, 1.03, 43.36], [1.88, 1.04, 41.22], [4.68, 3.92, 41.22], [1.8, 3.92, 39.18], [4.77, 1.04, 39.18], [1.88, 1.04, 37.13], [4.68, 3.92, 37.13], [1.8, 3.92, 35.08], [4.77, 1.04, 35.08], [1.88, 1.04, 33.03], [4.68, 3.92, 33.03], [1.78, 3.92, 30.81], [4.77, 1.03, 31.02], [1.92, 1.04, 28.9], [4.66, 3.93, 28.9], [4.82, 1.04, 27.42]], "relaxed_positions_A": [[4.8, 1.56, 6.74], [4.1, 3.86, 6.84], [1.29, 1.42, 6.77], [1.71, 3.7, 6.87], [4.5, 1.13, 8.73], [1.47, 4.09, 8.69], [3.43, 2.86, 8.79], [-0.03, 5.16, 8.63], [2.82, 5.53, 8.66], [0.63, 2.26, 8.83], [1.75, 3.92, 10.7], [1.43, 1.33, 10.85], [4.19, 4.09, 10.79], [4.72, 1.11, 10.82], [1.51, 4.14, 12.78], [4.49, 1.24, 12.78], [0.11, 5.5, 12.78], [3.18, 2.52, 12.78], [0.28, 2.45, 12.78], [3.16, 5.42, 12.78], [4.69, 1.05, 14.73], [4.25, 4.28, 14.79], [1.45, 1.39, 14.79], [1.72, 3.93, 14.85], [4.48, 1.25, 16.8], [1.52, 4.12, 16.8], [3.08, 2.61, 16.8], [0.2, 5.4, 16.8], [3.07, 5.33, 16.8], [0.36, 2.53, 16.8], [1.72, 3.93, 18.75], [1.45, 1.39, 18.81], [4.25, 4.28, 18.81], [4.69, 1.05, 18.87], [1.53, 4.11, 20.79], [4.45, 1.27, 20.8], [0.11, 5.47, 20.99], [3.17, 2.53, 20.72], [0.25, 2.45, 20.8], [3.14, 5.45, 20.77], [4.55, 1.14, 22.82], [4.41, 4.37, 22.94], [1.36, 1.25, 22.97], [1.78, 3.91, 22.86], [4.38, 1.33, 24.84], [1.56, 4.1, 24.62], [2.98, 2.68, 25.09], [0.19, 5.41, 24.61], [2.95, 5.42, 24.86], [0.25, 2.64, 24.78], [1.82, 3.91, 46.87], [1.9, 1.02, 45.17], [4.7, 3.91, 45.18], [1.81, 3.9, 43.01], [4.79, 1.02, 43.21], [1.9, 1.02, 41.07], [4.7, 3.91, 41.07], [1.81, 3.91, 39.02], [4.79, 1.02, 39.02], [1.9, 1.02, 36.98], [4.7, 3.91, 36.98], [1.81, 3.91, 34.93], [4.79, 1.02, 34.93], [1.9, 1.02, 32.88], [4.7, 3.91, 32.88], [1.8, 3.91, 30.71], [4.79, 1.02, 30.96], [1.96, 1.04, 28.76], [4.68, 3.87, 28.76], [4.87, 0.97, 27.38]], "largest_force_eV_per_A": 0.052}, "notes_on_the_results": {"warnings": ["CsCl's bare levels, and so the dipole, are those of its partly filled plane, and may be far from a real surface's. So may the line-up, where the crystals hardly bond.", "The comparison with measurements had no search of the whole zone, and took every spin–orbit shift from r²SCAN, so it doesn't test how the edges of Pb₂ZrTiO₆ are found here."]}, "run_times": ["structure search with the learned potential PET-MAD and D3 (70 atoms): 262 s on 16 vCPUs (AMD EPYC).", "r²SCAN+rVV10 potentials and edges of a bulk crystal in our DFT code, 2 runs (2 to 10 atoms): 5 to 7 s each on 16 vCPUs (AMD EPYC).", "HSE06 band edges of a bulk crystal in our DFT code, 2 runs (2 to 10 atoms): 5 to 39 s each on 16 vCPUs (AMD EPYC, Intel Xeon).", "r²SCAN+rVV10 relaxation of a slab in our DFT code, 7 runs (20 to 70 atoms): 28 to 159 s each on 16 vCPUs (AMD EPYC).", "r²SCAN+rVV10 single point of a slab in our DFT code, 7 runs (20 to 70 atoms): 14 to 52 s each on 16 vCPUs (AMD EPYC, Intel Xeon).", "HSE06 band edges of Pb₂ZrTiO₆, at listed points and over the zone, in our DFT code (10 atoms): 21 s on 16 vCPUs (AMD EPYC).", "HSE06 band edges of Pb₂ZrTiO₆ over the zone, without and with spin–orbit coupling, each started from r²SCAN, in our DFT code (10 atoms): 351 s on 16 vCPUs (Intel Xeon).", "HSE06 band edges of CsCl, at listed points and over the zone, in our DFT code (2 atoms): 7 s on 16 vCPUs (AMD EPYC)."]}